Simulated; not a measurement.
{"series": "added F (3 for each (1×1) cell), on bare (100) faces of the class: metallic nitride", "what_changes": "the material, and with it the slab's cell and thickness", "about": "These values are gathered from the members' own records, and the series may have further members that aren't given here. A pair of members is compared in the methods that have both. The methods disagree on it if two put it in opposite orders, each by more than any stated margin, and it's otherwise too close to tell if one is within that margin. Signs are counted likewise. A percentage is null where the mean size is within the margin. Agreement between methods doesn't show that they're right.", "quantities": [{"quantity": "the mean energy of 1/2 F₂(g) → F(surface), in eV", "methods_and_checks": ["r²SCAN+rVV10, on the lowest structures that a search on learned potentials and DFT's relaxations found. A mean or a change counts from the starting surface. RPBE and rev-vdW-DF2 are single points on the r²SCAN+rVV10 structures and lattice, and of those only rev-vdW-DF2 has dispersion. The cell keeps the untreated lattice, so a modified layer can be strained. Energies have no zero-point, thermal or spin–orbit terms, and none is a barrier. These values haven't been checked against measurements."], "members": [{"member": "bare HfN(100), at 29.4 per nm²", "note": "Back bonds broken in the cell: 34. Added atoms that lie beneath a neighbour: 10. Atoms other than H, N, O, S and halogens that lie over 1.2 Å from the starting places that they best match: 10 Hf (up to 5.9 Å; 6 lifted by over 1.5 Å, and at most 5.7). With so many moved, another matching of the atoms could give far fewer broken and new bonds. New bonds among the surface's own atoms: 2 Hf–N. Its own record lists a doubt.", "r²SCAN+rVV10": -4.55, "RPBE": -3.82, "rev-vdW-DF2": -4.13}, {"member": "bare NbN(100), at 31.0 per nm²", "note": "Back bonds broken in the cell: 30. Added atoms that lie beneath a neighbour: 11. Atoms other than H, N, O, S and halogens that lie over 1.2 Å from the starting places that they best match: 8 Nb (up to 8.5 Å; 8 lifted by over 1.5 Å, and at most 8.1). With so many moved, another matching of the atoms could give far fewer broken and new bonds. The added atoms have parted a group of 30 of its own atoms from the rest, so which atom came from where is unsure. Its own record lists a doubt.", "r²SCAN+rVV10": -4.04, "RPBE": -3.64, "rev-vdW-DF2": -3.75}, {"member": "bare ZrN(100), at 28.6 per nm²", "note": "Back bonds broken in the cell: 28. Added atoms that lie beneath a neighbour: 11. Atoms other than H, N, O, S and halogens that lie over 1.2 Å from the starting places that they best match: 4 Zr (up to 5.0 Å; 4 lifted by over 1.5 Å, and at most 3.9). New bonds among the surface's own atoms: 2 N–N. At least one group is held only by a long bond or hydrogen bond, which the counts of bonds, here and in the removals, can leave out. Formed, and still on the surface: 2 N₂. Its own record lists a doubt.", "r²SCAN+rVV10": -4.34, "RPBE": -3.83, "rev-vdW-DF2": -4.04}], "agreement": {"margin": 0.03, "all methods": {"on_each_member's_sign": {"agree": 3, "disagree": 0}, "on_each_pair's_order": {"agree": 2, "disagree": 0, "too_close_to_tell": 1}}, "RPBE against r²SCAN+rVV10": {"on_each_member's_sign": {"agree": 3, "disagree": 0}, "on_each_pair's_order": {"agree": 2, "disagree": 0, "too_close_to_tell": 1}, "mean_difference": 0.547, "mean_absolute_difference_as_percent_of_the_mean_size": 12.7, "mean_absolute_difference_in_changes_between_members_as_percent_of_their_mean_size": 64.7}, "rev-vdW-DF2 against r²SCAN+rVV10": {"on_each_member's_sign": {"agree": 3, "disagree": 0}, "on_each_pair's_order": {"agree": 3, "disagree": 0}, "mean_difference": 0.337, "mean_absolute_difference_as_percent_of_the_mean_size": 7.8, "mean_absolute_difference_in_changes_between_members_as_percent_of_their_mean_size": 25.5}}}, {"quantity": "the change of the work function, in eV", "methods_and_checks": ["r²SCAN+rVV10, on the lowest structures that a search on learned potentials and DFT's relaxations found. A mean or a change counts from the starting surface. RPBE and rev-vdW-DF2 are single points on the r²SCAN+rVV10 structures and lattice, and of those only rev-vdW-DF2 has dispersion. The cell keeps the untreated lattice, so a modified layer can be strained. Energies have no zero-point, thermal or spin–orbit terms, and none is a barrier. These values haven't been checked against measurements. A rebuilt layer's shift of levels depends on the structure that its search ended in, which all the methods share. In 76 such layers a second search moved it by a mean 22% (0.24 eV) in r²SCAN+rVV10, and by up to 2 eV, with a change of sign. It moved 78 plain overlayers' shifts by a mean 4%, and seven of those by 0.05 to 0.5 eV."], "members": [{"member": "bare HfN(100), at 29.4 per nm²", "note": "Its own record lists a doubt.", "r²SCAN+rVV10": 4.53, "RPBE": 4.41, "rev-vdW-DF2": 4.14}, {"member": "bare NbN(100), at 31.0 per nm²", "note": "Its own record lists a doubt.", "r²SCAN+rVV10": 2.36, "RPBE": 2.34, "rev-vdW-DF2": 2.14}, {"member": "bare ZrN(100), at 28.6 per nm²", "note": "Its own record lists a doubt.", "r²SCAN+rVV10": 3.19, "RPBE": 3.17, "rev-vdW-DF2": 2.95}], "agreement": {"margin": 0.03, "all methods": {"on_each_member's_sign": {"agree": 3, "disagree": 0}, "on_each_pair's_order": {"agree": 3, "disagree": 0}}, "RPBE against r²SCAN+rVV10": {"on_each_member's_sign": {"agree": 3, "disagree": 0}, "on_each_pair's_order": {"agree": 3, "disagree": 0}, "mean_difference": -0.0533, "mean_absolute_difference_as_percent_of_the_mean_size": 1.6, "mean_absolute_difference_in_changes_between_members_as_percent_of_their_mean_size": 4.6}, "rev-vdW-DF2 against r²SCAN+rVV10": {"on_each_member's_sign": {"agree": 3, "disagree": 0}, "on_each_pair's_order": {"agree": 3, "disagree": 0}, "mean_difference": -0.283, "mean_absolute_difference_as_percent_of_the_mean_size": 8.4, "mean_absolute_difference_in_changes_between_members_as_percent_of_their_mean_size": 7.8}}}]}